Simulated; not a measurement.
{"material": "I-4 Ti₃Ge(110) on P6₃mc AlN(10-10)", "family": "metals on semiconductors and insulators", "design": {"substrate": "AlN", "film": "Ti3Ge", "fit": 1}, "method": "One abrupt interface between two stoichiometric slabs in vacuum, at 0 K, with the film strained to the substrate. Indices are on the axes of each space group's standard setting. Each crystal was relaxed beforehand in r²SCAN+rVV10 in VASP. The learned potential PET-MAD ranked its faces and endings, and with D3 chose the arrangement, and but for magnetic metals and some other magnets set the film's thinning and inner displacements and each slab's far face, which DFT holds as they are. r²SCAN+rVV10 in our DFT code (PAW, 480 eV, dipole correction) relaxed up to 6 Å on each side of the interface, and the same atoms of each slab alone, for up to three pairs of endings. The values are those of the pair with the highest work of separation less the cost of its two cuts, which is the potential's less what the bare slabs gain in DFT. Band edges are those of the unstrained bulk crystals in HSE06, plus any spin–orbit shift from r²SCAN in VASP, lined up by the atoms' potentials in each slab's middle, and followed to the interface along any field there.", "check_against_measurements": {"summary": "The barriers were compared with published measurements on 249 pairs, whatever face was measured and with a pair's two barriers related by its measured gap, and were 0.45 eV off for electrons and 0.53 for holes (root mean square), with the largest misses on wide gaps. Their differences between two substrates under one metal beat predicting none, though for electrons only narrowly without the gaps of over 5 eV, but those between two metals on one substrate didn't: they were 0.44 eV off against 0.38, though 70% of those measured at 0.2 eV or more had the right sign. The works were compared with those of 62 pairs, mostly from liquid drops on ceramics or glass and then raised by 28% (the median by which the solid metals' calculated surface energies exceed their liquids' measured surface tensions), and were 0.76 J/m² too high on average, most of all on nitrides, SiC and diamond, and their differences were worse than predicting none (1.04 against 0.54 J/m²). The dipole is unchecked. Where two metals' barriers were calculated to differ by 0.65 eV or more, the measured difference was typically a third of that, so a ranking of metals is the calculation's, and may not hold in real contacts. The 25 electron barriers that were calculated at 0.6 eV or less, with 1.5 eV or more for holes, were 0.5 eV too low on average. About a fifth of the library was added after this comparison: most of its magnets, ordered alloys and semimetals, every crystal of over 24 atoms, and those with Pr, Nd or a noble gas. Eleven electron barriers with those metals, seven of them Cr's, were then 0.77 eV off, or 0.43 without Cr on BN, which was 2.2 eV too low. Three more were stopped unfinished.", "properties": {"electron barrier": {"bar": "missed, with an error in a change of substrate of 0.63 eV, against a bar of 0.40 and 1.31 for predicting no change", "least_change_taken_as_resolved": "0.65 eV"}, "hole barrier": {"bar": "missed, with an error in a change of substrate of 0.80 eV, against a bar of 0.40 and 1.71 for predicting no change", "least_change_taken_as_resolved": "0.8 eV"}}, "failed": {"a barrier's change between two metals on one substrate": "an error of 0.44 eV, against a bar of 0.40 and 0.38 for predicting no change", "work of separation": "an error in a change of 1.04 J/m², against a bar of 0.45 and 0.54 for predicting no change"}}, "known_limit": "Against measurements of liquid metals on crystals with a gap, this method's works of separation did worse than predicting no change. They are those of ideal, clean faces, and can be many times the measured ones, above all on diamond, SiC and nitrides.", "warnings": ["Nothing tests how far the two crystals would react in time, or whether this interface could be grown. Other faces, endings or oxygen contents can give very different values."], "substrate": {"formula": "AlN", "space_group": "P6_3mc", "lattice_lengths_A": [3.102, 3.102, 4.972], "face": "(10-10)", "cells_in_the_ending": 1, "outer_planes_before_relaxing": "AlN, AlN at 0.9 Å, AlN at 2.7 Å", "on_the_relaxed_bare_face": "each element's outermost atom lies at a depth of 0.0 Å for N and 0.2 Å for Al", "hse06_gap_eV": 5.64, "r2scan_rvv10_gap_without_spin_orbit_coupling_eV": 4.88, "spin_orbit_coupling_included": false, "bare_ionisation_energy_eV": 6.85, "bare_electron_affinity_eV": 1.21}, "film": {"formula": "Ti3Ge", "space_group": "I-4", "lattice_lengths_A": [10.184, 10.184, 5.129], "face": "(110)", "cells_in_the_ending": 1, "outer_planes_before_relaxing": "Ti₂, TiGe at 0.5 Å, Ge at 1.1 Å, Ti at 1.5 Å", "on_the_relaxed_bare_face": "each element's outermost atom lies at a depth of 0.0 Å for Ti and 0.1 Å for Ge", "note": "The lattice lengths are the unstrained crystal's, and the bare levels the strained film's.", "bare_work_function_eV": 3.81}, "fit": "2 cells of Ti₃Ge(110) on 5 of AlN(10-10), with [1-1-1] along [2-423], in 77.1 Å² and 204 atoms; the film is strained by +4.3% and +0.0% in the plane and −1.1% along its normal", "values": {"electron_barrier_eV": 2.16, "hole_barrier_eV": 3.48, "work_of_separation_J_per_m2": 2.71, "shortest_distance_across_A": 2.01, "interface_dipole_eV": 0.43}, "standard_errors": {}, "definitions": {"electron_barrier_eV": "The substrate's conduction edge less the Fermi level.", "hole_barrier_eV": "The Fermi level less the substrate's valence edge.", "work_of_separation_J_per_m2": "The energy to part the interface into two relaxed slabs, with the film still strained.", "shortest_distance_across_A": "The shortest distance between an atom of the substrate and one of the film.", "interface_dipole_eV": "How far joining raises the film's levels against the substrate's, from where a common vacuum level puts them."}, "search": ["the learned potential PET-MAD, with D3's dispersion, relaxed 32 placings, and has a work of separation of 2.91 J/m² for this one", "AlN ends, before relaxing and in one cell of its face, in AlN, AlN at 0.9 Å, AlN at 2.7 Å", "Ti₃Ge ends, before relaxing and in one cell of its face, in Ti₂, TiGe at 0.5 Å, Ge at 1.1 Å, Ti at 1.5 Å"], "other_endings": [], "bonding": "shortest distance across 2.01 Å (Ti–N, the film's atom first); contacts within 1.17 times their covalent radii and 0.7 Å of both atoms' shortest: Ti–N 10.4 per nm² at 2.01–2.57 Å, Ti–Al 6.5 per nm² at 2.56–3.24 Å, Ge–Al 3.9 per nm² at 2.57–2.72 Å", "structure": {"cell_A": [[-6.203, 4.972, 0.0], [-3.102, -9.944, 0.0], [0.0, 0.0, 44.8]], "symbols": "Al N Al N Al N Al N Al N Al N Al N Al N Al N Al N Al N Al N Al N Al N Al N Al N Al N Al N Al N Al N Al N Al N Al N Al N Al N Al N Al N Al N Al N Al N Al N Al N Al N Al N Al N Al N Al N Al N Al N Al N Al N Al N Al N Al N Al N Al N Al N Al N Al N Al N Al N Al N Al N Al N Al N Al N Al N Al N Al N Al N Al N Al N Al N Al N Al N Al N Al N Al N Al N Al N Ti Ti Ge Ti Ge Ti Ti Ti Ti Ti Ti Ge Ti Ge Ti Ti Ti Ti Ge Ti Ge Ti Ti Ti Ti Ti Ti Ge Ti Ge Ti Ti Ti Ti Ge Ti Ge Ti Ti Ti Ti Ti Ti Ge Ti Ge Ti Ti Ti Ti Ge Ti Ge Ti Ti Ti Ti Ti Ti Ge Ti Ge Ti Ti", "substrate_atoms": 140, "positions_from_the_learned_potential_A": [[-3.1, -0.13, 7.05], [-3.1, -1.88, 6.86], [-4.65, -2.47, 7.62], [-4.65, -4.37, 7.69], [-4.65, -0.02, 9.53], [-4.65, -1.91, 9.5], [-6.2, -2.48, 10.38], [-6.2, -4.39, 10.38], [-3.1, -0.01, 12.18], [-3.1, -1.91, 12.18], [-4.65, -2.49, 13.07], [-4.65, -4.39, 13.07], [-4.65, -0.01, 14.86], [-4.65, -1.91, 14.86], [-6.2, -2.49, 15.76], [-6.2, -4.39, 15.76], [-3.1, -0.01, 17.55], [-3.1, -1.91, 17.55], [-4.65, -2.49, 18.44], [-4.65, -4.39, 18.44], [-4.65, -0.01, 20.22], [-4.66, -1.91, 20.24], [-6.2, -2.52, 21.1], [-6.19, -4.4, 21.17], [-3.12, -0.02, 22.92], [-3.04, -1.91, 22.85], [-4.6, -2.41, 23.66], [-4.56, -4.32, 23.86], [-6.21, -5.11, 7.05], [-6.2, -6.86, 6.86], [-4.65, 2.5, 7.62], [-4.65, 0.6, 7.69], [-7.76, -4.99, 9.53], [-4.65, 3.06, 9.5], [-6.2, 2.49, 10.38], [-6.2, 0.59, 10.38], [-6.2, -4.98, 12.18], [-6.2, -6.88, 12.18], [-4.65, 2.48, 13.07], [-4.65, 0.58, 13.07], [-7.75, -4.98, 14.86], [-4.65, 3.07, 14.86], [-6.2, 2.48, 15.76], [-6.2, 0.58, 15.76], [-6.2, -4.98, 17.55], [-6.2, -6.88, 17.55], [-4.65, 2.48, 18.44], [-4.65, 0.58, 18.44], [-7.75, -4.98, 20.24], [-4.66, 3.07, 20.26], [-6.22, 2.48, 21.1], [-6.21, 0.58, 21.12], [-6.14, -5.0, 22.96], [-6.18, -6.89, 22.92], [-4.71, 2.51, 23.71], [-4.69, 0.62, 23.84], [-6.21, 4.84, 7.05], [-6.2, 3.09, 6.86], [-1.55, -2.47, 7.62], [-1.55, -4.37, 7.69], [-1.55, -0.02, 9.53], [-1.55, -1.91, 9.5], [-3.1, -2.48, 10.38], [-3.1, -4.39, 10.38], [-6.2, 4.96, 12.18], [-6.2, 3.07, 12.18], [-1.55, -2.49, 13.07], [-1.55, -4.39, 13.07], [-1.55, -0.01, 14.86], [-1.55, -1.91, 14.86], [-3.1, -2.49, 15.76], [-3.1, -4.39, 15.76], [-6.2, 4.96, 17.55], [-6.2, 3.07, 17.55], [-1.55, -2.49, 18.44], [-1.55, -4.39, 18.44], [-1.55, -0.0, 20.22], [-1.54, -1.89, 20.22], [-3.08, -2.49, 21.07], [-3.09, -4.39, 21.11], [-0.03, -0.03, 22.91], [-6.29, 3.05, 22.92], [-1.6, -2.59, 23.91], [-1.55, -4.5, 23.91], [-3.1, -5.11, 7.05], [-3.1, -6.86, 6.86], [-4.65, -7.44, 7.62], [-1.55, 0.6, 7.69], [-4.65, -4.99, 9.53], [-4.65, -6.88, 9.5], [-6.2, -7.45, 10.38], [-3.1, 0.59, 10.38], [-3.1, -4.98, 12.18], [-3.1, -6.88, 12.18], [-4.65, -7.47, 13.07], [-1.55, 0.58, 13.07], [-4.65, -4.98, 14.86], [-4.65, -6.88, 14.86], [-3.1, 2.48, 15.76], [-3.1, 0.58, 15.76], [-3.1, -4.98, 17.55], [-3.1, -6.88, 17.55], [-4.65, -7.47, 18.44], [-1.55, 0.58, 18.44], [-4.65, -4.99, 20.22], [-4.64, -6.88, 20.26], [-3.1, 2.47, 21.11], [-3.11, 0.58, 21.14], [-3.07, -4.95, 22.85], [-3.08, -6.87, 23.03], [-4.66, -7.5, 23.88], [-1.6, 0.56, 23.86], [-6.21, -0.13, 7.05], [-6.2, -1.88, 6.86], [-7.75, -2.47, 7.62], [-7.76, -4.37, 7.69], [-7.76, -0.02, 9.53], [-7.76, -1.91, 9.5], [-3.1, -7.45, 10.38], [-3.1, -9.36, 10.38], [-6.2, -0.01, 12.18], [-6.2, -1.91, 12.18], [-7.75, -2.49, 13.07], [-7.75, -4.39, 13.07], [-7.75, -0.01, 14.86], [-7.75, -1.91, 14.86], [-3.1, -7.47, 15.76], [-3.1, -9.36, 15.76], [-6.2, -0.01, 17.55], [-6.2, -1.91, 17.55], [-7.75, -2.49, 18.44], [-7.75, -4.39, 18.44], [-7.75, -0.02, 20.2], [-7.76, -1.91, 20.26], [-3.1, -7.47, 21.14], [-3.11, -9.36, 21.16], [-6.22, 0.0, 22.88], [-6.21, -1.9, 22.9], [-7.7, -2.58, 23.84], [-7.75, -4.47, 23.82], [-2.54, -3.12, 37.92], [-5.86, 2.3, 37.94], [-8.59, -5.05, 37.85], [-4.54, -0.91, 37.57], [-5.0, -3.46, 37.3], [-1.71, -0.81, 36.72], [-4.9, 3.34, 35.64], [-7.12, 1.65, 35.53], [-3.56, -2.41, 35.24], [-4.3, 0.33, 35.14], [-1.41, -0.84, 33.98], [-8.12, -5.02, 33.58], [-5.37, 2.26, 33.07], [-4.47, -3.82, 33.03], [-4.24, -1.15, 32.68], [-2.04, -3.14, 32.55], [-1.73, -0.5, 31.09], [-8.16, -5.19, 30.99], [-6.36, 2.4, 30.59], [-5.33, -3.28, 30.59], [-4.19, -0.88, 30.09], [-2.53, -3.17, 29.65], [-5.69, 0.9, 28.42], [-6.38, 4.12, 28.46], [-2.8, 0.08, 28.12], [-5.16, -2.06, 28.07], [-2.18, -3.27, 26.97], [-5.85, 2.55, 26.34], [-7.72, -5.06, 25.77], [-3.73, -1.47, 25.98], [-5.08, -3.77, 25.84], [-1.28, -0.36, 25.65], [-4.09, -8.09, 37.92], [-7.41, -2.68, 37.94], [-7.04, -0.08, 37.85], [-6.1, -5.88, 37.57], [-3.45, 1.51, 37.3], [-3.26, -5.78, 36.72], [-6.45, -1.63, 35.64], [-8.67, -3.33, 35.53], [-5.11, -7.38, 35.24], [-5.85, -4.64, 35.14], [-2.96, -5.81, 33.98], [-6.57, -0.05, 33.58], [-6.92, -2.71, 33.07], [-2.92, 1.15, 33.03], [-5.79, -6.12, 32.68], [-3.59, -8.11, 32.55], [-3.28, -5.47, 31.09], [-6.61, -0.22, 30.99], [-7.91, -2.57, 30.59], [-3.78, 1.69, 30.59], [-5.74, -5.85, 30.09], [-4.09, -8.14, 29.67], [-7.25, -4.06, 28.47], [-7.92, -0.81, 28.43], [-4.29, -4.89, 28.16], [-3.64, 2.87, 28.09], [-3.73, -8.2, 27.07], [-7.41, -2.41, 26.4], [-6.14, -0.16, 25.69], [-5.35, -6.37, 26.1], [-3.64, 1.2, 25.75], [-2.9, -5.48, 25.48]], "relaxed_positions_A": [[-3.1, -0.13, 7.05], [-3.1, -1.88, 6.86], [-4.65, -2.47, 7.62], [-4.65, -4.37, 7.69], [-4.65, -0.02, 9.53], [-4.65, -1.91, 9.5], [-6.2, -2.48, 10.38], [-6.2, -4.39, 10.38], [-3.1, -0.01, 12.18], [-3.1, -1.91, 12.18], [-4.65, -2.49, 13.07], [-4.65, -4.39, 13.07], [-4.65, -0.01, 14.86], [-4.65, -1.91, 14.86], [-6.2, -2.49, 15.76], [-6.2, -4.39, 15.76], [-3.1, -0.01, 17.55], [-3.1, -1.91, 17.55], [-4.65, -2.49, 18.44], [-4.65, -4.39, 18.44], [-4.65, -0.01, 20.24], [-4.65, -1.91, 20.23], [-6.2, -2.51, 21.11], [-6.18, -4.4, 21.16], [-3.13, -0.0, 22.96], [-3.03, -1.89, 22.87], [-4.59, -2.4, 23.7], [-4.56, -4.3, 23.87], [-6.21, -5.11, 7.05], [-6.2, -6.86, 6.86], [-4.65, 2.5, 7.62], [-4.65, 0.6, 7.69], [-7.76, -4.99, 9.53], [-4.65, 3.06, 9.5], [-6.2, 2.49, 10.38], [-6.2, 0.59, 10.38], [-6.2, -4.98, 12.18], [-6.2, -6.88, 12.18], [-4.65, 2.48, 13.07], [-4.65, 0.58, 13.07], [-7.75, -4.98, 14.86], [-4.65, 3.07, 14.86], [-6.2, 2.48, 15.76], [-6.2, 0.58, 15.76], [-6.2, -4.98, 17.55], [-6.2, -6.88, 17.55], [-4.65, 2.48, 18.44], [-4.65, 0.58, 18.44], [-7.75, -4.98, 20.26], [-4.65, 3.07, 20.24], [-6.22, 2.48, 21.12], [-6.21, 0.58, 21.12], [-6.13, -5.0, 22.99], [-6.16, -6.89, 22.91], [-4.7, 2.54, 23.74], [-4.7, 0.64, 23.85], [-6.21, 4.84, 7.05], [-6.2, 3.09, 6.86], [-1.55, -2.47, 7.62], [-1.55, -4.37, 7.69], [-1.55, -0.02, 9.53], [-1.55, -1.91, 9.5], [-3.1, -2.48, 10.38], [-3.1, -4.39, 10.38], [-6.2, 4.96, 12.18], [-6.2, 3.07, 12.18], [-1.55, -2.49, 13.07], [-1.55, -4.39, 13.07], [-1.55, -0.01, 14.86], [-1.55, -1.91, 14.86], [-3.1, -2.49, 15.76], [-3.1, -4.39, 15.76], [-6.2, 4.96, 17.55], [-6.2, 3.07, 17.55], [-1.55, -2.49, 18.44], [-1.55, -4.39, 18.44], [-1.55, -0.0, 20.24], [-1.54, -1.9, 20.21], [-3.08, -2.49, 21.1], [-3.09, -4.39, 21.12], [-0.03, -0.04, 22.93], [-6.27, 3.05, 22.9], [-1.58, -2.57, 23.94], [-1.54, -4.49, 23.93], [-3.1, -5.11, 7.05], [-3.1, -6.86, 6.86], [-4.65, -7.44, 7.62], [-1.55, 0.6, 7.69], [-4.65, -4.99, 9.53], [-4.65, -6.88, 9.5], [-6.2, -7.45, 10.38], [-3.1, 0.59, 10.38], [-3.1, -4.98, 12.18], [-3.1, -6.88, 12.18], [-4.65, -7.47, 13.07], [-1.55, 0.58, 13.07], [-4.65, -4.98, 14.86], [-4.65, -6.88, 14.86], [-3.1, 2.48, 15.76], [-3.1, 0.58, 15.76], [-3.1, -4.98, 17.55], [-3.1, -6.88, 17.55], [-4.65, -7.47, 18.44], [-1.55, 0.58, 18.44], [-4.65, -4.98, 20.24], [-4.63, -6.88, 20.24], [-3.09, 2.47, 21.13], [-3.11, 0.58, 21.15], [-3.07, -4.95, 22.9], [-3.08, -6.87, 23.01], [-4.65, -7.48, 23.93], [-1.57, 0.57, 23.86], [-6.21, -0.13, 7.05], [-6.2, -1.88, 6.86], [-7.75, -2.47, 7.62], [-7.76, -4.37, 7.69], [-7.76, -0.02, 9.53], [-7.76, -1.91, 9.5], [-3.1, -7.45, 10.38], [-3.1, -9.36, 10.38], [-6.2, -0.01, 12.18], [-6.2, -1.91, 12.18], [-7.75, -2.49, 13.07], [-7.75, -4.39, 13.07], [-7.75, -0.01, 14.86], [-7.75, -1.91, 14.86], [-3.1, -7.47, 15.76], [-3.1, -9.36, 15.76], [-6.2, -0.01, 17.55], [-6.2, -1.91, 17.55], [-7.75, -2.49, 18.44], [-7.75, -4.39, 18.44], [-7.75, -0.02, 20.22], [-7.76, -1.92, 20.24], [-3.1, -7.47, 21.17], [-3.11, -9.36, 21.15], [-6.21, 0.01, 22.9], [-6.2, -1.89, 22.89], [-7.7, -2.57, 23.86], [-7.75, -4.47, 23.8], [-2.57, -3.06, 37.94], [-5.89, 2.35, 37.96], [-8.62, -4.99, 37.86], [-4.58, -0.85, 37.58], [-5.03, -3.41, 37.32], [-1.74, -0.75, 36.74], [-4.93, 3.4, 35.65], [-7.15, 1.7, 35.55], [-3.59, -2.35, 35.25], [-4.33, 0.38, 35.16], [-1.44, -0.78, 33.99], [-8.15, -4.97, 33.6], [-5.4, 2.32, 33.08], [-4.5, -3.77, 33.05], [-4.27, -1.09, 32.69], [-2.07, -3.08, 32.56], [-1.76, -0.45, 31.11], [-8.19, -5.13, 31.01], [-6.39, 2.46, 30.61], [-5.36, -3.22, 30.61], [-4.23, -0.81, 30.12], [-2.58, -3.05, 29.69], [-5.7, 0.92, 28.4], [-6.46, 4.18, 28.46], [-2.8, 0.19, 28.18], [-5.31, -2.01, 28.14], [-2.3, -3.19, 27.04], [-5.99, 2.61, 26.37], [-7.8, -5.06, 25.76], [-3.85, -1.34, 26.08], [-5.12, -3.61, 25.89], [-1.38, -0.31, 25.66], [-4.12, -8.03, 37.94], [-7.44, -2.62, 37.96], [-7.07, -0.02, 37.86], [-6.13, -5.82, 37.58], [-3.48, 1.56, 37.32], [-3.29, -5.72, 36.74], [-6.48, -1.57, 35.65], [-8.7, -3.27, 35.55], [-5.14, -7.32, 35.25], [-5.88, -4.59, 35.16], [-3.0, -5.76, 33.99], [-6.6, 0.01, 33.6], [-6.95, -2.65, 33.08], [-2.95, 1.21, 33.05], [-5.82, -6.06, 32.69], [-3.62, -8.05, 32.56], [-3.31, -5.42, 31.11], [-6.64, -0.16, 31.01], [-7.94, -2.51, 30.61], [-3.81, 1.75, 30.61], [-5.78, -5.78, 30.13], [-4.14, -8.0, 29.69], [-7.28, -4.06, 28.46], [-8.01, -0.78, 28.41], [-4.34, -4.82, 28.21], [-3.79, 2.94, 28.17], [-3.81, -8.11, 27.11], [-7.48, -2.38, 26.41], [-6.26, -0.11, 25.71], [-5.43, -6.26, 26.18], [-3.74, 1.36, 25.87], [-2.96, -5.35, 25.58]], "largest_force_eV_per_A": 0.04}, "run_times": ["structure search with the learned potential PET-MAD and D3 (204 atoms): 526 s on 16 vCPUs (AMD EPYC).", "r²SCAN+rVV10 potentials and edges of a bulk crystal in our DFT code (4 atoms): 4 s on 16 vCPUs (AMD EPYC).", "HSE06 band edges of a bulk crystal in our DFT code (4 atoms): 8 s on 16 vCPUs (Intel Xeon).", "r²SCAN+rVV10 relaxation of a slab in our DFT code, 3 runs (64 to 204 atoms): 51 to 426 s each on 16 vCPUs (AMD EPYC).", "r²SCAN+rVV10 single point of a slab in our DFT code, 3 runs (64 to 204 atoms): 76 to 395 s each on 16 vCPUs (AMD EPYC)."]}